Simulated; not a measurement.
{"material": "I4mm BaSrTi₂O₆(110) [perovskite (100)] on I4/mmm K₂MgH₄(001)", "family": "junctions of semiconductors and insulators", "design": {"substrate": "K2MgH4", "film": "BaSrTi2O6", "fit": 1}, "method": "One abrupt interface between two stoichiometric slabs in vacuum, at 0 K, with the film strained to the substrate. Indices are on the axes of each space group's standard setting. Each crystal was relaxed beforehand in r²SCAN+rVV10 in VASP. The learned potential PET-MAD ranked its faces and endings, and with D3 chose the arrangement, and but for magnetic metals and some other magnets set the film's thinning and inner displacements and each slab's far face, which DFT holds as they are. r²SCAN+rVV10 in our DFT code (PAW, 480 eV, dipole correction) relaxed up to 6 Å on each side of the interface, and the same atoms of each slab alone, for up to three pairs of endings. The values are those of the pair with the highest work of separation less the cost of its two cuts, which is the potential's less what the bare slabs gain in DFT. Band edges are those of the unstrained bulk crystals in HSE06, plus any spin–orbit shift from r²SCAN in VASP, lined up by the atoms' potentials in each slab's middle, and followed to the interface along any field there.", "check_against_measurements": {"summary": "The valence offsets were compared with published measurements on 103 pairs, whatever face was measured, and the conduction offsets on 40, many of them derived from measured gaps. They were 0.91 and 0.93 eV off (root mean square). Half of the valence offsets were within 0.38 eV, but 19 missed by over 1 eV, and the worst by 3.9 eV. Sorted afterwards, those with a face that is said to be made neutral by a partly filled plane, or with a warning of a field, did no better than predicting no change, and those with a gap of over 6 eV were about 1.2 eV off. The work and the dipole are unchecked. About a fifth of the library was added after this comparison: most of its magnets, ordered alloys and semimetals, every crystal of over 24 atoms, and those with Pr, Nd or a noble gas.", "properties": {"valence offset": {"bar": "missed, with a mean error in a change of 0.92 eV, against a bar of 0.35 and 1.76 for predicting no change", "least_change_taken_as_resolved": "0.95 eV"}, "conduction offset": {"bar": "missed, with a mean error in a change of 0.70 eV, against a bar of 0.35 and 1.42 for predicting no change", "least_change_taken_as_resolved": "0.95 eV"}}}, "known_limit": "Our DFT code often warns that a k-mesh, which is shifted off Γ, lacks the crystal's symmetry. For 107 bulk crystals with that warning, the HSE06 gaps were within 0.1 eV of VASP's. Its effect on the slabs is untested.", "warnings": ["BaSrTi₂O₆ is a small ordered cell, which stands for a crystal whose mixed atoms are usually disordered. Its gap and band edges may differ from a random one's by a few tenths of an eV.", "Nothing tests how far the two crystals would react in time, or whether this interface could be grown. Other faces, endings or oxygen contents can give very different values."], "substrate": {"formula": "K2MgH4", "space_group": "I4/mmm", "lattice_lengths_A": [3.986, 3.986, 13.451], "face": "(001)", "cells_in_the_ending": 1, "outer_planes_before_relaxing": "KH, MgH₂ at 2.0 Å", "on_the_relaxed_bare_face": "each element's outermost atom lies at a depth of 0.0 Å for H, 0.0 Å for K and 2.0 Å for Mg", "hse06_gap_eV": 4.6, "r2scan_rvv10_gap_without_spin_orbit_coupling_eV": 4.06, "spin_orbit_coupling_included": false, "bare_ionisation_energy_eV": 4.19, "bare_electron_affinity_eV": -0.42}, "film": {"formula": "BaSrTi2O6", "space_group": "I4mm", "lattice_lengths_A": [5.577, 5.577, 7.928], "face": "(110)", "cells_in_the_ending": 1, "outer_planes_before_relaxing": "Ti₂O₄, BaSrO₂ at 2.0 Å", "on_the_relaxed_bare_face": "each element's outermost atom lies at a depth of 0.0 Å for O, 0.1 Å for Ti, 1.8 Å for Sr and 1.9 Å for Ba", "note": "The lattice lengths are the unstrained crystal's, and the bare levels the strained film's.", "hse06_gap_eV": 3.31, "r2scan_rvv10_gap_without_spin_orbit_coupling_eV": 2.23, "spin_orbit_coupling_included": true, "bare_ionisation_energy_eV": 7.29, "bare_electron_affinity_eV": 3.98}, "fit": "1 cell of BaSrTi₂O₆(110) on 2 of K₂MgH₄(001), with [1-1-1] along [1-10], in 31.8 Å² and 92 atoms; the film is strained by +1.1% and +0.6% in the plane and −0.3% along its normal", "values": {"valence_offset_eV": -0.93, "conduction_offset_eV": -2.23, "work_of_separation_J_per_m2": 1.68, "shortest_distance_across_A": 1.97, "interface_dipole_eV": 2.17, "alignment": "staggered (type II), with the lower conduction edge in BaSrTi₂O₆ and the higher valence edge in K₂MgH₄"}, "standard_errors": {}, "definitions": {"valence_offset_eV": "The film's valence edge less the substrate's.", "conduction_offset_eV": "The film's conduction edge less the substrate's.", "work_of_separation_J_per_m2": "The energy to part the interface into two relaxed slabs, with the film still strained.", "shortest_distance_across_A": "The shortest distance between an atom of the substrate and one of the film.", "interface_dipole_eV": "How far joining raises the film's levels against the substrate's, from where a common vacuum level puts them."}, "search": ["the learned potential PET-MAD, with D3's dispersion, relaxed 32 placings of 2 pairs of endings, and has a work of separation of 1.78 J/m² for this one", "K₂MgH₄ ends, before relaxing and in one cell of its face, in KH, MgH₂ at 2.0 Å", "BaSrTi₂O₆ ends, before relaxing and in one cell of its face, in Ti₂O₄, BaSrO₂ at 2.0 Å", "BaSrTi₂O₆'s indices are on its ordered cell's axes, and its (110) is the (100) face of its parent perovskite"], "other_endings": ["in the same DFT with BaSrTi₂O₆ ending in BaSrO₂, Ti₂O₄ at 2.0 Å, which ranks 0.94 J/m² behind: valence offset +0.02 eV, conduction offset −1.28 eV, dipole +0.06 eV and work of separation 0.74 J/m², with a bare ionisation energy of 4.24 eV for BaSrTi₂O₆ and O–K nearest across (its joined cell's furthest atom, of Sr, moved 0.27 Å)"], "bonding": "shortest distance across 1.97 Å (Ti–H, the film's atom first); contacts within 1.17 times their covalent radii and 0.7 Å of both atoms' shortest: Ti–H 6.3 per nm² at 1.97 Å, O–K 25.2 per nm² at 2.73–2.80 Å", "structure": {"cell_A": [[3.986, 3.986, 0.0], [-3.986, 3.986, 0.0], [0.0, 0.0, 50.4]], "symbols": "H K Mg H H K H H K Mg H H K H H K Mg H H K H H K Mg H H K H H K Mg H H K H H K Mg H H K H Ba Sr O O O Ti Ti O O O Ba Sr O O O Ti Ti O O O Ba Sr O O O Ti Ti O O O Ba Sr O O O Ti Ti O O O Ba Sr O O O Ti Ti O O O", "substrate_atoms": 42, "positions_from_the_learned_potential_A": [[3.98, 3.98, 6.76], [-2.0, 5.97, 6.8], [3.98, 3.99, 8.74], [-2.0, 3.99, 8.75], [0.0, 1.99, 8.76], [1.99, 1.99, 10.67], [3.98, 3.98, 10.74], [1.99, 1.99, 13.44], [0.0, 0.0, 13.49], [1.99, 1.99, 15.44], [0.0, 1.99, 15.44], [-1.99, 3.99, 15.44], [0.0, 0.0, 17.39], [1.99, 1.99, 17.44], [0.01, 0.01, 20.12], [2.0, 2.01, 20.2], [0.01, 0.02, 22.1], [-1.98, 4.0, 22.08], [0.01, 2.01, 22.08], [1.99, 2.0, 24.08], [0.04, 0.04, 24.09], [-0.01, 3.98, 6.76], [1.99, 5.97, 6.8], [-0.0, 3.99, 8.74], [1.99, 3.99, 8.75], [0.0, 5.98, 8.76], [1.99, 5.98, 10.67], [-0.0, 3.98, 10.74], [-1.99, 1.99, 13.44], [0.0, 3.99, 13.49], [-1.99, 1.99, 15.44], [0.0, 5.98, 15.44], [1.99, 3.99, 15.44], [0.0, 3.99, 17.39], [-1.99, 1.99, 17.44], [0.01, 4.0, 20.12], [-1.98, 2.01, 20.2], [0.01, 4.0, 22.1], [2.01, 4.01, 22.08], [0.01, 6.0, 22.08], [-2.0, 2.0, 24.08], [0.04, 4.03, 24.09], [1.97, 5.97, 43.64], [1.94, 1.95, 43.35], [0.01, 4.01, 43.64], [0.09, 0.1, 43.63], [-1.96, 4.0, 41.69], [-0.05, 3.95, 41.75], [3.94, 3.95, 41.75], [0.01, 2.04, 41.7], [0.02, 6.03, 41.74], [2.03, 4.01, 41.75], [1.98, 1.99, 39.7], [1.95, 5.95, 39.71], [0.02, 0.04, 39.73], [0.07, 4.06, 39.73], [2.05, 4.03, 37.78], [3.92, 3.94, 37.78], [-0.06, 3.94, 37.78], [0.05, 6.05, 37.79], [0.05, 2.06, 37.77], [-1.93, 4.03, 37.78], [1.98, 5.98, 35.81], [1.96, 1.96, 35.81], [0.03, 4.04, 35.82], [0.05, 0.06, 35.82], [-1.93, 4.03, 33.85], [-0.06, 3.94, 33.85], [3.92, 3.94, 33.85], [0.05, 2.06, 33.86], [0.05, 6.05, 33.84], [2.05, 4.03, 33.85], [1.98, 1.99, 31.88], [1.96, 5.95, 31.88], [0.03, 0.05, 31.88], [0.05, 4.05, 31.88], [2.06, 4.03, 29.92], [3.92, 3.93, 29.94], [-0.07, 3.93, 29.94], [0.04, 6.05, 29.93], [0.03, 2.07, 29.92], [-1.93, 4.03, 29.92], [1.97, 5.97, 27.95], [1.94, 1.95, 27.91], [0.04, 4.04, 27.97], [0.07, 0.07, 27.97], [-1.91, 4.05, 25.99], [-0.09, 3.91, 26.06], [3.89, 3.91, 26.06], [0.06, 2.08, 26.0], [0.02, 6.06, 26.0], [2.07, 4.01, 26.0]], "relaxed_positions_A": [[3.98, 3.98, 6.76], [-2.0, 5.97, 6.8], [3.98, 3.99, 8.74], [-2.0, 3.99, 8.75], [0.0, 1.99, 8.76], [1.99, 1.99, 10.67], [3.98, 3.98, 10.74], [1.99, 1.99, 13.44], [0.0, 0.0, 13.49], [1.99, 1.99, 15.44], [0.0, 1.99, 15.44], [-1.99, 3.99, 15.44], [0.0, 0.0, 17.39], [1.99, 1.99, 17.44], [0.01, 0.02, 20.13], [2.0, 2.01, 20.2], [0.01, 0.02, 22.11], [-1.98, 4.0, 22.13], [0.01, 2.01, 22.12], [1.98, 1.99, 24.11], [0.04, 0.04, 24.12], [-0.01, 3.98, 6.76], [1.99, 5.97, 6.8], [-0.0, 3.99, 8.74], [1.99, 3.99, 8.75], [0.0, 5.98, 8.76], [1.99, 5.98, 10.67], [-0.0, 3.98, 10.74], [-1.99, 1.99, 13.44], [0.0, 3.99, 13.49], [-1.99, 1.99, 15.44], [0.0, 5.98, 15.44], [1.99, 3.99, 15.44], [0.0, 3.99, 17.39], [-1.99, 1.99, 17.44], [0.01, 4.0, 20.13], [-1.98, 2.01, 20.2], [0.01, 4.0, 22.11], [2.0, 4.0, 22.12], [0.01, 6.0, 22.12], [-2.0, 2.0, 24.11], [0.04, 4.03, 24.12], [1.98, 5.97, 43.66], [1.95, 1.95, 43.38], [0.01, 4.01, 43.66], [0.09, 0.1, 43.66], [-1.95, 4.0, 41.72], [-0.05, 3.95, 41.77], [3.94, 3.95, 41.77], [0.01, 2.04, 41.72], [0.02, 6.03, 41.77], [2.03, 4.01, 41.77], [1.98, 1.99, 39.73], [1.95, 5.95, 39.73], [0.03, 0.04, 39.76], [0.07, 4.06, 39.75], [2.06, 4.03, 37.81], [3.92, 3.94, 37.81], [-0.06, 3.94, 37.81], [0.05, 6.04, 37.82], [0.05, 2.06, 37.8], [-1.93, 4.03, 37.81], [1.98, 5.98, 35.84], [1.96, 1.96, 35.84], [0.03, 4.04, 35.84], [0.05, 0.06, 35.84], [-1.93, 4.03, 33.88], [-0.06, 3.94, 33.87], [3.92, 3.94, 33.87], [0.05, 2.06, 33.88], [0.05, 6.04, 33.87], [2.06, 4.03, 33.87], [1.98, 1.99, 31.91], [1.96, 5.94, 31.91], [0.03, 0.05, 31.91], [0.05, 4.05, 31.91], [2.05, 4.03, 29.95], [3.92, 3.93, 29.96], [-0.07, 3.93, 29.96], [0.04, 6.05, 29.96], [0.03, 2.06, 29.95], [-1.93, 4.03, 29.95], [1.97, 5.97, 27.97], [1.94, 1.95, 27.94], [0.04, 4.04, 28.0], [0.07, 0.08, 27.99], [-1.92, 4.04, 26.02], [-0.09, 3.91, 26.08], [3.89, 3.9, 26.08], [0.05, 2.08, 26.03], [0.01, 6.06, 26.03], [2.07, 4.01, 26.03]], "largest_force_eV_per_A": 0.01}, "run_times": ["structure search with the learned potential PET-MAD and D3 (92 atoms): 255 s on 16 vCPUs (AMD EPYC).", "r²SCAN+rVV10 potentials and edges of a bulk crystal in our DFT code, 2 runs (7 to 10 atoms): 5 to 10 s each on 16 vCPUs (AMD EPYC).", "HSE06 band edges of a bulk crystal in our DFT code, 2 runs (7 to 10 atoms): 7 to 11 s each on 16 vCPUs (AMD EPYC).", "r²SCAN+rVV10 relaxation of a slab in our DFT code, 5 runs (42 to 92 atoms): 25 to 304 s each on 16 vCPUs (AMD EPYC, Intel Xeon).", "r²SCAN+rVV10 single point of a slab in our DFT code, 5 runs (42 to 92 atoms): 27 to 64 s each on 16 vCPUs (AMD EPYC, Intel Xeon)."]}